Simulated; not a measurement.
{"step": "CH2N* → HCN* + H*", "face": "Ru(0001)", "method": "r²SCAN+rVV10 single points in two plane-wave PAW programs, our DFT code and VASP 6.6.1 (at 600 eV, mostly on its GW or hard potentials, with real-space projectors and from a rough start in RPBE), on a saddle and the minima on its two sides, as rev-vdW-DF2 made them from a learned potential's path. They share the slab of 64 atoms, the k-mesh and the smearing. Both values are without spin, so that they can be compared. rev-vdW-DF2 found no moment at the saddle, though r²SCAN may have a lower, magnetic state. The minima needn't be the lowest states of the reactants and products, and a star marks what is adsorbed. This tests the programs, and says nothing of the functional's own error.", "bonded": {"before": "C to 1 Ru; N to 3 Ru", "top": "C to 2 Ru; H to 1 Ru; N to 2 Ru", "after": "C to 2 Ru; H to 3 Ru; N to 2 Ru"}, "top_above_the_minimum_before_it_eV": {"our DFT code": 0.67, "VASP": 0.669, "difference": "0.001 eV, 0.1% of their mean size"}, "top_above_the_minimum_after_it_eV": {"our DFT code": 0.715, "VASP": 0.715, "difference": "0.000 eV, 0.0% of their mean size"}, "run_times": ["r²SCAN+rVV10 single point on a slab in our DFT code, with a search for lower electronic states, 3 runs (68 atoms): 100 to 187 s each on 16 vCPUs (AMD EPYC)."]}